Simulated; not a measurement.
{"formula": "BaPt4Zn9", "space_group": "I4/mcm", "property": "plasma frequency and Fermi velocity", "method": {"name": "r²SCAN", "program": "The DFT code and BoltzTraP2 26.3.1", "known_error": "In our tests on 28 metals, its plasma frequencies missed the measured ones by 13% in the median and were mostly too high, most of all in the magnets Fe and FeSn, at 1.7 and 2.6 times the measured."}, "notes": ["BoltzTraP2 interpolated the bands from 5566 irreducible k-points. The sums over the Fermi surface are at 300 K, without spin–orbit coupling. The plasma frequency is Drude's, unscreened. All electrons are taken to have one mean free path λ, which isn't calculated. Correlations that make electrons heavier are left out."], "values": {"plasma_frequency_eV": 4.1, "rms_fermi_velocity_1e5_m_per_s": 5.06, "resistivity_times_mean_free_path_1e-16_ohm_m2": 16.1, "lowest_plasma_frequency_eV": 4.03, "highest_plasma_frequency_eV": 4.24, "resistivity_times_mean_free_path_along_best_axis_1e-16_ohm_m2": 14.3, "resistivity_times_mean_free_path_along_worst_axis_1e-16_ohm_m2": 17.1}, "structure": {"cell": {"a": 8.64, "c": 12.358}, "sites": [["Ba", "4a", 0, 0, 0.25], ["Pt", "16l", 0.1737, 0.6737, 0.1172], ["Zn", "4d", 0, 0.5, 0], ["Zn", "16k", 0.0658, 0.1996, 0], ["Zn", "16l", 0.1231, 0.6231, 0.3174]], "relaxed_in": "r²SCAN", "starting_structure": "a guess, made by putting other elements into another crystal's structure, and relaxing or resizing it with learned potentials"}, "ground_state": {"method": "r²SCAN", "program": "dft", "energy_above_hull_meV_per_atom": 0, "magnetic_order": "none"}, "notes_on_the_results": {"notes": ["The plasma frequency is 4.03 eV in the ab plane and 4.24 along c, with a root mean square of 4.10. On their own k-mesh, these sums have 0.41 states per eV and atom at the Fermi level.", "The resistivity times λ is 17.1 × 10⁻¹⁶ Ω m² in the ab plane and 14.3 along c, with a harmonic mean of 16.1."]}, "run_times": {"this_property": ["r²SCAN single point with band energies, 22 runs (28 atoms, 5×5×5 k-mesh): from 19 s (bands at 27 k-points) to 2.8 min (bands at 696 k-points) on 16 vCPUs, summing to 36 min.", "BoltzTraP2, band interpolation and Boltzmann transport, 6 runs (28 atoms): from 2 s (8 bands, 27 irreducible k-points) to 31 s (9 bands, 1,992 irreducible k-points) on 4 vCPUs (AMD EPYC), summing to 48 s.", "BoltzTraP2, band interpolation and Boltzmann transport (28 atoms, 9 bands, 5,566 irreducible k-points): 1.9 min on 32 vCPUs (AMD EPYC).", "Together these used 11 vCPU-hours."]}}